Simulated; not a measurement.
{"series": "Diffusion of P in place of Ni, with one Ni vacancy, along grain boundaries of NiAl (CsCl type)", "what_changes": "the boundary", "about": "These values are gathered from the members' own records, and the series may have further members that aren't given here. A pair of members is compared in the methods that have both. The methods disagree on it if two put it in opposite orders, each by more than any stated margin, and it's otherwise too close to tell if one is within that margin. Signs are counted likewise. A percentage is null where the mean size is within the margin. Agreement between methods doesn't show that they're right.", "quantities": [{"quantity": "migration barrier in the easiest direction, in eV", "methods_and_checks": ["r²SCAN forms and saddles in the DFT code, from a learned potential's search, with the other methods as single points on those structures, scaled to their own lattices. They're at 0 K, with one defect in a small periodic cell. Each migration barrier counts from the lowest state in its own cell, so a boundary that binds the mover can have a higher one than the crystal and still carry more. A migration barrier leaves out the cost of forming the defect. Antisites weren't sought beside a guest, while one of the host's own defects stands for any small group that was found with that atom less or more. Too few measurements could be compared to pass or fail our migration barriers in conducting compounds. The mean error of r²SCAN was 1.56 eV for 3 loosely measured activation energies of guests in films of TiN (205% of their size, with all of ours too high). Such measurements disagree widely, and a film may have open gaps between its grains."], "members": [{"member": "Σ3 (112)[1-10] symmetric tilt boundary", "note": "For P in place of Ni, with one Ni vacancy, at the boundary: its route along [1-10] passes a form with an atom on another element's site, and such routes weren't sought systematically. For P in place of Ni, with one Ni vacancy, at the boundary: its highest hop along [1-10] moves 4 atoms at once, by 7.8 Å in all, in a cell only 9.5 Å wide, so its barrier may depend on that width.", "r²SCAN": 2.77, "PBEsol": 2.55, "RPBE": 2.33}, {"member": "Σ3 (111)[1-10] symmetric tilt boundary", "note": "For P in place of Ni, with one Ni vacancy, at the boundary: its route along [1-10] passes a form with an atom on another element's site, and such routes weren't sought systematically. At the boundary a lone Ni vacancy's lowest route passes through antisites in r²SCAN. Those weren't sought systematically beside the guest, so the guest's barrier may be too high, and its values don't compare with that vacancy's.", "r²SCAN": 2.11, "PBEsol": 2.12, "RPBE": 1.86}, {"member": "Σ7 (321)[-111] symmetric tilt boundary", "note": "For P in place of Ni, with one Ni vacancy, at the boundary: at its highest point in either direction the two sides have sheared by 0.5 Å, which one defect couldn't do to a wide boundary, so that barrier may depend on the cell's width.", "r²SCAN": 1.9, "PBEsol": 1.8, "RPBE": 1.7}, {"member": "Σ5 (210)[001] symmetric tilt boundary", "note": "At the boundary its lowest form is Al on Ni, P on Al and an empty site of Ni, which in r²SCAN is 0.08 eV under the lowest listed one with no antisite. For P in place of Ni, with one Ni vacancy, at the boundary: its lowest form has an atom on another element's site, and might come apart. Such forms weren't sought systematically, so other cells may have one that was missed. In r²SCAN, at the relaxations' settings, it lies 0.08 eV under the lowest relaxed form with none, from which its barriers would be that much lower. For P in place of Ni, with one Ni vacancy, at the boundary: its route along [001] passes a form with an atom on another element's site, and such routes weren't sought systematically. At the boundary a lone Ni vacancy's lowest route passes through antisites in r²SCAN. Those weren't sought systematically beside the guest, so the guest's barrier may be too high, and its values don't compare with that vacancy's.", "r²SCAN": 1.07, "PBEsol": 1.11, "RPBE": 0.95}, {"member": "Σ9 (221)[1-10] symmetric tilt boundary", "note": "At the boundary a lone Ni vacancy's lowest route passes through antisites in r²SCAN. Those weren't sought systematically beside the guest, so the guest's barrier may be too high, and its values don't compare with that vacancy's.", "r²SCAN": 2.15, "PBEsol": 2.12, "RPBE": 1.82}, {"member": "Σ5 (310)[001] symmetric tilt boundary", "note": "At the boundary a lone Ni vacancy's lowest route passes through antisites in r²SCAN. Those weren't sought systematically beside the guest, so the guest's barrier may be too high, and its values don't compare with that vacancy's.", "r²SCAN": 1.38, "PBEsol": 1.24, "RPBE": 1.14}], "agreement": {"margin": 0.05, "all methods": {"on_each_member's_sign": {"agree": 6, "disagree": 0}, "on_each_pair's_order": {"agree": 14, "disagree": 0, "too_close_to_tell": 1}}, "PBEsol against r²SCAN": {"on_each_member's_sign": {"agree": 6, "disagree": 0}, "on_each_pair's_order": {"agree": 14, "disagree": 0, "too_close_to_tell": 1}, "mean_difference": -0.0733, "mean_absolute_difference_as_percent_of_the_mean_size": 4.7, "mean_absolute_difference_in_changes_between_members_as_percent_of_their_mean_size": 16.5}, "RPBE against r²SCAN": {"on_each_member's_sign": {"agree": 6, "disagree": 0}, "on_each_pair's_order": {"agree": 14, "disagree": 0, "too_close_to_tell": 1}, "mean_difference": -0.263, "mean_absolute_difference_as_percent_of_the_mean_size": 13.9, "mean_absolute_difference_in_changes_between_members_as_percent_of_their_mean_size": 18.1}}}, {"quantity": "segregation energy of the lowest state, in eV (negative where it's bound)", "methods_and_checks": ["r²SCAN forms and saddles in the DFT code, from a learned potential's search, with the other methods as single points on those structures, scaled to their own lattices. They're at 0 K, with one defect in a small periodic cell. Each migration barrier counts from the lowest state in its own cell, so a boundary that binds the mover can have a higher one than the crystal and still carry more. A migration barrier leaves out the cost of forming the defect. Antisites weren't sought beside a guest, while one of the host's own defects stands for any small group that was found with that atom less or more. Too few measurements could be compared to pass or fail our migration barriers in conducting compounds. The mean error of r²SCAN was 1.56 eV for 3 loosely measured activation energies of guests in films of TiN (205% of their size, with all of ours too high). Such measurements disagree widely, and a film may have open gaps between its grains. "], "members": [{"member": "Σ3 (112)[1-10] symmetric tilt boundary", "note": "For P in place of Ni, with one Ni vacancy, at the boundary: its route along [1-10] passes a form with an atom on another element's site, and such routes weren't sought systematically. For P in place of Ni, with one Ni vacancy, at the boundary: its highest hop along [1-10] moves 4 atoms at once, by 7.8 Å in all, in a cell only 9.5 Å wide, so its barrier may depend on that width. For P in place of Ni, with one Ni vacancy, in the perfect crystal: its route in any direction passes a form with an atom on another element's site, and such routes weren't sought systematically.", "r²SCAN": -1.22, "PBEsol": -1.12, "RPBE": -1.05}, {"member": "Σ3 (111)[1-10] symmetric tilt boundary", "note": "For P in place of Ni, with one Ni vacancy, at the boundary: its route along [1-10] passes a form with an atom on another element's site, and such routes weren't sought systematically. For P in place of Ni, with one Ni vacancy, in the perfect crystal: its route in any direction passes a form with an atom on another element's site, and such routes weren't sought systematically. At the boundary a lone Ni vacancy's lowest route passes through antisites in r²SCAN. Those weren't sought systematically beside the guest, so the guest's barrier may be too high, and its values don't compare with that vacancy's.", "r²SCAN": -1.68, "PBEsol": -1.53, "RPBE": -1.43}, {"member": "Σ7 (321)[-111] symmetric tilt boundary", "note": "For P in place of Ni, with one Ni vacancy, at the boundary: at its highest point in either direction the two sides have sheared by 0.5 Å, which one defect couldn't do to a wide boundary, so that barrier may depend on the cell's width. For P in place of Ni, with one Ni vacancy, in the perfect crystal: its route in any direction passes a form with an atom on another element's site, and such routes weren't sought systematically.", "r²SCAN": -1.64, "PBEsol": -1.47, "RPBE": -1.38}, {"member": "Σ5 (210)[001] symmetric tilt boundary", "note": "At the boundary its lowest form is Al on Ni, P on Al and an empty site of Ni, which in r²SCAN is 0.08 eV under the lowest listed one with no antisite. For P in place of Ni, with one Ni vacancy, at the boundary: its lowest form has an atom on another element's site, and might come apart. Such forms weren't sought systematically, so other cells may have one that was missed. In r²SCAN, at the relaxations' settings, it lies 0.08 eV under the lowest relaxed form with none, from which its barriers would be that much lower. For P in place of Ni, with one Ni vacancy, at the boundary: its route along [001] passes a form with an atom on another element's site, and such routes weren't sought systematically. For P in place of Ni, with one Ni vacancy, in the perfect crystal: its route in any direction passes a form with an atom on another element's site, and such routes weren't sought systematically. At the boundary a lone Ni vacancy's lowest route passes through antisites in r²SCAN. Those weren't sought systematically beside the guest, so the guest's barrier may be too high, and its values don't compare with that vacancy's.", "r²SCAN": -1.73, "PBEsol": -1.58, "RPBE": -1.44}, {"member": "Σ9 (221)[1-10] symmetric tilt boundary", "note": "For P in place of Ni, with one Ni vacancy, in the perfect crystal: its route in any direction passes a form with an atom on another element's site, and such routes weren't sought systematically. At the boundary a lone Ni vacancy's lowest route passes through antisites in r²SCAN. Those weren't sought systematically beside the guest, so the guest's barrier may be too high, and its values don't compare with that vacancy's.", "r²SCAN": -1.92, "PBEsol": -1.78, "RPBE": -1.61}, {"member": "Σ5 (310)[001] symmetric tilt boundary", "note": "For P in place of Ni, with one Ni vacancy, in the perfect crystal: its route in any direction passes a form with an atom on another element's site, and such routes weren't sought systematically. At the boundary a lone Ni vacancy's lowest route passes through antisites in r²SCAN. Those weren't sought systematically beside the guest, so the guest's barrier may be too high, and its values don't compare with that vacancy's.", "r²SCAN": -2.28, "PBEsol": -2.05, "RPBE": -1.9}], "agreement": {"margin": 0.05, "all methods": {"on_each_member's_sign": {"agree": 6, "disagree": 0}, "on_each_pair's_order": {"agree": 13, "disagree": 0, "too_close_to_tell": 2}}, "PBEsol against r²SCAN": {"on_each_member's_sign": {"agree": 6, "disagree": 0}, "on_each_pair's_order": {"agree": 13, "disagree": 0, "too_close_to_tell": 2}, "mean_difference": 0.157, "mean_absolute_difference_as_percent_of_the_mean_size": 9.0, "mean_absolute_difference_in_changes_between_members_as_percent_of_their_mean_size": 12.0}, "RPBE against r²SCAN": {"on_each_member's_sign": {"agree": 6, "disagree": 0}, "on_each_pair's_order": {"agree": 13, "disagree": 0, "too_close_to_tell": 2}, "mean_difference": 0.277, "mean_absolute_difference_as_percent_of_the_mean_size": 15.9, "mean_absolute_difference_in_changes_between_members_as_percent_of_their_mean_size": 20.4}}}, {"quantity": "migration barrier in the easiest direction less the perfect crystal's, in eV", "methods_and_checks": ["r²SCAN forms and saddles in the DFT code, from a learned potential's search, with the other methods as single points on those structures, scaled to their own lattices. They're at 0 K, with one defect in a small periodic cell. Each migration barrier counts from the lowest state in its own cell, so a boundary that binds the mover can have a higher one than the crystal and still carry more. A migration barrier leaves out the cost of forming the defect. Antisites weren't sought beside a guest, while one of the host's own defects stands for any small group that was found with that atom less or more. Too few measurements could be compared to pass or fail our migration barriers in conducting compounds. The mean error of r²SCAN was 1.56 eV for 3 loosely measured activation energies of guests in films of TiN (205% of their size, with all of ours too high). Such measurements disagree widely, and a film may have open gaps between its grains."], "members": [{"member": "Σ3 (112)[1-10] symmetric tilt boundary", "note": "For P in place of Ni, with one Ni vacancy, at the boundary: its route along [1-10] passes a form with an atom on another element's site, and such routes weren't sought systematically. For P in place of Ni, with one Ni vacancy, at the boundary: its highest hop along [1-10] moves 4 atoms at once, by 7.8 Å in all, in a cell only 9.5 Å wide, so its barrier may depend on that width. For P in place of Ni, with one Ni vacancy, in the perfect crystal: its route in any direction passes a form with an atom on another element's site, and such routes weren't sought systematically.", "r²SCAN": 0.78, "PBEsol": 0.59, "RPBE": 0.51}, {"member": "Σ3 (111)[1-10] symmetric tilt boundary", "note": "For P in place of Ni, with one Ni vacancy, at the boundary: its route along [1-10] passes a form with an atom on another element's site, and such routes weren't sought systematically. For P in place of Ni, with one Ni vacancy, in the perfect crystal: its route in any direction passes a form with an atom on another element's site, and such routes weren't sought systematically. At the boundary a lone Ni vacancy's lowest route passes through antisites in r²SCAN. Those weren't sought systematically beside the guest, so the guest's barrier may be too high, and its values don't compare with that vacancy's.", "r²SCAN": 0.12, "PBEsol": 0.17, "RPBE": 0.05}, {"member": "Σ7 (321)[-111] symmetric tilt boundary", "note": "For P in place of Ni, with one Ni vacancy, at the boundary: at its highest point in either direction the two sides have sheared by 0.5 Å, which one defect couldn't do to a wide boundary, so that barrier may depend on the cell's width. For P in place of Ni, with one Ni vacancy, in the perfect crystal: its route in any direction passes a form with an atom on another element's site, and such routes weren't sought systematically.", "r²SCAN": -0.09, "PBEsol": -0.16, "RPBE": -0.12}, {"member": "Σ5 (210)[001] symmetric tilt boundary", "note": "At the boundary its lowest form is Al on Ni, P on Al and an empty site of Ni, which in r²SCAN is 0.08 eV under the lowest listed one with no antisite. For P in place of Ni, with one Ni vacancy, at the boundary: its lowest form has an atom on another element's site, and might come apart. Such forms weren't sought systematically, so other cells may have one that was missed. In r²SCAN, at the relaxations' settings, it lies 0.08 eV under the lowest relaxed form with none, from which its barriers would be that much lower. For P in place of Ni, with one Ni vacancy, at the boundary: its route along [001] passes a form with an atom on another element's site, and such routes weren't sought systematically. For P in place of Ni, with one Ni vacancy, in the perfect crystal: its route in any direction passes a form with an atom on another element's site, and such routes weren't sought systematically. At the boundary a lone Ni vacancy's lowest route passes through antisites in r²SCAN. Those weren't sought systematically beside the guest, so the guest's barrier may be too high, and its values don't compare with that vacancy's.", "r²SCAN": -0.91, "PBEsol": -0.84, "RPBE": -0.87}, {"member": "Σ9 (221)[1-10] symmetric tilt boundary", "note": "For P in place of Ni, with one Ni vacancy, in the perfect crystal: its route in any direction passes a form with an atom on another element's site, and such routes weren't sought systematically. At the boundary a lone Ni vacancy's lowest route passes through antisites in r²SCAN. Those weren't sought systematically beside the guest, so the guest's barrier may be too high, and its values don't compare with that vacancy's.", "r²SCAN": 0.17, "PBEsol": 0.17, "RPBE": 0.01}, {"member": "Σ5 (310)[001] symmetric tilt boundary", "note": "For P in place of Ni, with one Ni vacancy, in the perfect crystal: its route in any direction passes a form with an atom on another element's site, and such routes weren't sought systematically. At the boundary a lone Ni vacancy's lowest route passes through antisites in r²SCAN. Those weren't sought systematically beside the guest, so the guest's barrier may be too high, and its values don't compare with that vacancy's.", "r²SCAN": -0.6, "PBEsol": -0.72, "RPBE": -0.67}], "agreement": {"margin": 0.05, "all methods": {"on_each_member's_sign": {"agree": 4, "disagree": 0, "too_close_to_tell": 2}, "on_each_pair's_order": {"agree": 14, "disagree": 0, "too_close_to_tell": 1}}, "PBEsol against r²SCAN": {"on_each_member's_sign": {"agree": 6, "disagree": 0}, "on_each_pair's_order": {"agree": 14, "disagree": 0, "too_close_to_tell": 1}, "mean_difference": -0.0433, "mean_absolute_difference_as_percent_of_the_mean_size": 18.7, "mean_absolute_difference_in_changes_between_members_as_percent_of_their_mean_size": 17.1}, "RPBE against r²SCAN": {"on_each_member's_sign": {"agree": 4, "disagree": 0, "too_close_to_tell": 2}, "on_each_pair's_order": {"agree": 14, "disagree": 0, "too_close_to_tell": 1}, "mean_difference": -0.0933, "mean_absolute_difference_as_percent_of_the_mean_size": 24.0, "mean_absolute_difference_in_changes_between_members_as_percent_of_their_mean_size": 17.7}}}, {"quantity": "activation energy of that mover's dilute flux in the easiest direction less the perfect crystal's, in eV (with the segregation energy counted)", "methods_and_checks": ["r²SCAN forms and saddles in the DFT code, from a learned potential's search, with the other methods as single points on those structures, scaled to their own lattices. They're at 0 K, with one defect in a small periodic cell. Each migration barrier counts from the lowest state in its own cell, so a boundary that binds the mover can have a higher one than the crystal and still carry more. A migration barrier leaves out the cost of forming the defect. Antisites weren't sought beside a guest, while one of the host's own defects stands for any small group that was found with that atom less or more. Too few measurements could be compared to pass or fail our migration barriers in conducting compounds. The mean error of r²SCAN was 1.56 eV for 3 loosely measured activation energies of guests in films of TiN (205% of their size, with all of ours too high). Such measurements disagree widely, and a film may have open gaps between its grains. "], "members": [{"member": "Σ3 (112)[1-10] symmetric tilt boundary", "note": "For P in place of Ni, with one Ni vacancy, at the boundary: its route along [1-10] passes a form with an atom on another element's site, and such routes weren't sought systematically. For P in place of Ni, with one Ni vacancy, at the boundary: its highest hop along [1-10] moves 4 atoms at once, by 7.8 Å in all, in a cell only 9.5 Å wide, so its barrier may depend on that width. For P in place of Ni, with one Ni vacancy, in the perfect crystal: its route in any direction passes a form with an atom on another element's site, and such routes weren't sought systematically.", "r²SCAN": -0.44, "PBEsol": -0.53, "RPBE": -0.54}, {"member": "Σ3 (111)[1-10] symmetric tilt boundary", "note": "For P in place of Ni, with one Ni vacancy, at the boundary: its route along [1-10] passes a form with an atom on another element's site, and such routes weren't sought systematically. For P in place of Ni, with one Ni vacancy, in the perfect crystal: its route in any direction passes a form with an atom on another element's site, and such routes weren't sought systematically. At the boundary a lone Ni vacancy's lowest route passes through antisites in r²SCAN. Those weren't sought systematically beside the guest, so the guest's barrier may be too high, and its values don't compare with that vacancy's.", "r²SCAN": -1.56, "PBEsol": -1.36, "RPBE": -1.39}, {"member": "Σ7 (321)[-111] symmetric tilt boundary", "note": "For P in place of Ni, with one Ni vacancy, at the boundary: at its highest point in either direction the two sides have sheared by 0.5 Å, which one defect couldn't do to a wide boundary, so that barrier may depend on the cell's width. For P in place of Ni, with one Ni vacancy, in the perfect crystal: its route in any direction passes a form with an atom on another element's site, and such routes weren't sought systematically.", "r²SCAN": -1.73, "PBEsol": -1.63, "RPBE": -1.5}, {"member": "Σ5 (210)[001] symmetric tilt boundary", "note": "At the boundary its lowest form is Al on Ni, P on Al and an empty site of Ni, which in r²SCAN is 0.08 eV under the lowest listed one with no antisite. For P in place of Ni, with one Ni vacancy, at the boundary: its lowest form has an atom on another element's site, and might come apart. Such forms weren't sought systematically, so other cells may have one that was missed. In r²SCAN, at the relaxations' settings, it lies 0.08 eV under the lowest relaxed form with none, from which its barriers would be that much lower. For P in place of Ni, with one Ni vacancy, at the boundary: its route along [001] passes a form with an atom on another element's site, and such routes weren't sought systematically. For P in place of Ni, with one Ni vacancy, in the perfect crystal: its route in any direction passes a form with an atom on another element's site, and such routes weren't sought systematically. At the boundary a lone Ni vacancy's lowest route passes through antisites in r²SCAN. Those weren't sought systematically beside the guest, so the guest's barrier may be too high, and its values don't compare with that vacancy's.", "r²SCAN": -2.65, "PBEsol": -2.42, "RPBE": -2.31}, {"member": "Σ9 (221)[1-10] symmetric tilt boundary", "note": "For P in place of Ni, with one Ni vacancy, in the perfect crystal: its route in any direction passes a form with an atom on another element's site, and such routes weren't sought systematically. At the boundary a lone Ni vacancy's lowest route passes through antisites in r²SCAN. Those weren't sought systematically beside the guest, so the guest's barrier may be too high, and its values don't compare with that vacancy's.", "r²SCAN": -1.75, "PBEsol": -1.61, "RPBE": -1.6}, {"member": "Σ5 (310)[001] symmetric tilt boundary", "note": "For P in place of Ni, with one Ni vacancy, in the perfect crystal: its route in any direction passes a form with an atom on another element's site, and such routes weren't sought systematically. At the boundary a lone Ni vacancy's lowest route passes through antisites in r²SCAN. Those weren't sought systematically beside the guest, so the guest's barrier may be too high, and its values don't compare with that vacancy's.", "r²SCAN": -2.88, "PBEsol": -2.76, "RPBE": -2.57}], "agreement": {"margin": 0.05, "all methods": {"on_each_member's_sign": {"agree": 6, "disagree": 0}, "on_each_pair's_order": {"agree": 14, "disagree": 0, "too_close_to_tell": 1}}, "PBEsol against r²SCAN": {"on_each_member's_sign": {"agree": 6, "disagree": 0}, "on_each_pair's_order": {"agree": 14, "disagree": 0, "too_close_to_tell": 1}, "mean_difference": 0.117, "mean_absolute_difference_as_percent_of_the_mean_size": 8.0, "mean_absolute_difference_in_changes_between_members_as_percent_of_their_mean_size": 12.4}, "RPBE against r²SCAN": {"on_each_member's_sign": {"agree": 6, "disagree": 0}, "on_each_pair's_order": {"agree": 14, "disagree": 0, "too_close_to_tell": 1}, "mean_difference": 0.183, "mean_absolute_difference_as_percent_of_the_mean_size": 11.8, "mean_absolute_difference_in_changes_between_members_as_percent_of_their_mean_size": 17.7}}}]}